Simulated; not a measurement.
{"material": "amorphous La₅₅Si₃₆Y₉ oxynitride with 20% N", "family": "silicate, aluminate and oxynitride glasses", "design": {"Al": 0, "Mg": 0, "Sr": 0, "La": 55, "Y": 9, "Sc": 0, "Ta": 0, "Ti": 0, "nitrogen": 20}, "nominal_atomic_percent": {"La": 21.76, "Si": 14.24, "Y": 3.56, "O": 48.34, "N": 12.09}, "method": "One small cell of this glass, which a learned potential quenched from the melt. r²SCAN in the DFT code relaxed the atoms without spin, in a cell whose volume the potential had set, and HSE06 was run on the result. A gap lies between a cell's highest filled and lowest empty levels at Γ, so tail and defect states count. The formation energy is from the elements' crystals and O₂ and N₂ molecules, with no correction. The quench is many orders of magnitude faster than any real melt's, and the glass has no hydrogen or pores, so a deposited film may be denser or lighter. This composition may crystallise, unmix or lose nitrogen when it is really melted.", "check_against_measurements": "None of these values has been checked against measurements.", "atoms_in_the_cell": {"La": 17, "N": 10, "O": 39, "Si": 12, "Y": 3}, "shows_crystalline_order": false, "formation_energy_ev_per_atom": -3.056, "r2scan_gap_ev": 3.059, "hse06_gap_ev": 3.947, "relaxation": {"converged": true, "steps": 7, "energy_change_ev": -0.123, "largest_force_left_ev_per_angstrom": 0.045}, "structure_from_the_learned_potential": {"cubic_cell_side_angstrom": 10.679, "positions_angstrom": {"La": [[6.524, 5.012, 7.355], [3.817, 2.537, 0.28], [2.437, 0.698, 5.259], [2.394, 6.393, 0.95], [9.844, 5.267, 8.803], [7.701, 6.291, 4.121], [8.828, 9.754, 0.901], [4.157, 9.272, 10.293], [2.446, 7.628, 7.068], [7.489, 1.295, 8.498], [9.688, 2.712, 6.11], [9.648, 9.446, 6.474], [2.559, 3.987, 7.172], [1.412, 4.287, 3.675], [0.525, 1.316, 9.401], [8.287, 2.822, 1.629], [0.97, 8.323, 3.585]], "N": [[2.367, 0.73, 0.233], [8.533, 0.511, 2.911], [4.698, 2.059, 4.523], [1.171, 5.785, 6.197], [3.241, 0.454, 2.905], [5.378, 2.453, 7.197], [7.364, 1.271, 5.501], [4.503, 6.788, 10.657], [0.019, 7.032, 10.579], [0.493, 10.458, 2.347]], "O": [[0.037, 7.871, 8.004], [2.801, 1.638, 7.933], [10.517, 9.698, 9.917], [1.428, 9.224, 5.675], [10.464, 0.674, 4.851], [2.949, 4.598, 9.856], [9.032, 5.721, 6.729], [7.436, 6.766, 9.126], [6.589, 3.883, 5.154], [2.146, 8.265, 9.412], [4.046, 7.854, 5.266], [6.804, 8.933, 10.461], [8.522, 7.238, 1.704], [5.462, 2.01, 1.96], [5.944, 10.542, 3.503], [6.589, 6.875, 5.933], [4.309, 10.554, 6.772], [9.894, 7.376, 4.911], [5.021, 0.794, 9.26], [9.111, 4.961, 0.495], [2.633, 6.711, 3.343], [5.309, 6.432, 3.286], [8.228, 3.409, 8.033], [3.198, 4.105, 2.048], [6.943, 4.626, 2.217], [5.353, 8.369, 8.308], [4.166, 5.769, 7.942], [7.739, 9.35, 4.882], [0.214, 6.08, 2.322], [2.484, 8.916, 1.484], [10.385, 2.471, 2.823], [5.648, 4.531, 9.845], [9.732, 0.834, 7.629], [0.448, 3.436, 8.231], [3.793, 5.085, 4.941], [8.704, 1.297, 10.567], [1.485, 2.811, 5.45], [9.852, 4.766, 4.579], [7.665, 9.301, 7.903]], "Si": [[6.87, 8.3, 8.938], [7.452, 0.147, 4.198], [10.273, 5.95, 5.68], [10.208, 0.875, 3.237], [4.381, 1.181, 7.779], [4.002, 6.574, 4.256], [4.811, 1.033, 3.165], [0.491, 8.259, 9.531], [6.012, 2.344, 5.594], [4.323, 5.495, 9.56], [9.796, 6.328, 1.139], [2.126, 10.567, 1.7]], "Y": [[5.861, 8.908, 6.157], [5.083, 4.042, 3.31], [6.649, 6.15, 0.577]]}}, "structure_relaxed_by_dft": {"cubic_cell_side_angstrom": 10.679, "positions_angstrom": {"La": [[6.527, 5.007, 7.344], [3.823, 2.555, 0.288], [2.442, 0.689, 5.261], [2.445, 6.422, 0.965], [9.879, 5.291, 8.786], [7.702, 6.327, 4.106], [8.809, 9.77, 0.893], [4.143, 9.328, 10.28], [2.449, 7.627, 7.069], [7.475, 1.312, 8.483], [9.683, 2.703, 6.101], [9.642, 9.45, 6.474], [2.569, 3.975, 7.195], [1.435, 4.292, 3.694], [0.521, 1.312, 9.421], [8.311, 2.85, 1.662], [0.95, 8.301, 3.578]], "N": [[2.382, 0.703, 0.23], [8.517, 0.539, 2.893], [4.688, 2.045, 4.532], [1.132, 5.762, 6.258], [3.22, 0.457, 2.911], [5.389, 2.447, 7.219], [7.313, 1.192, 5.526], [4.533, 6.802, 10.645], [0.076, 7.022, 10.578], [0.483, 10.442, 2.341]], "O": [[0.029, 7.845, 8.011], [2.814, 1.667, 7.99], [10.487, 9.691, 9.907], [1.397, 9.211, 5.683], [10.422, 0.63, 4.85], [2.969, 4.629, 9.87], [8.992, 5.668, 6.704], [7.432, 6.798, 9.112], [6.611, 3.838, 5.167], [2.138, 8.345, 9.374], [4.045, 7.866, 5.263], [6.794, 8.973, 10.431], [8.56, 7.249, 1.689], [5.454, 2.012, 1.969], [5.926, 10.53, 3.494], [6.586, 6.896, 5.909], [4.282, 10.565, 6.79], [9.882, 7.36, 4.92], [5.022, 0.781, 9.276], [9.13, 4.967, 0.479], [2.633, 6.714, 3.366], [5.313, 6.429, 3.3], [8.226, 3.405, 8.031], [3.209, 4.108, 2.05], [6.942, 4.648, 2.199], [5.326, 8.398, 8.284], [4.195, 5.762, 7.946], [7.758, 9.304, 4.808], [0.227, 6.038, 2.306], [2.484, 8.912, 1.494], [10.408, 2.45, 2.843], [5.67, 4.541, 9.847], [9.756, 0.841, 7.619], [0.474, 3.434, 8.306], [3.794, 5.093, 4.942], [8.741, 1.31, 10.582], [1.454, 2.786, 5.467], [9.856, 4.753, 4.564], [7.637, 9.306, 7.864]], "Si": [[6.841, 8.32, 8.913], [7.443, 0.122, 4.178], [10.247, 5.927, 5.681], [10.197, 0.856, 3.24], [4.381, 1.184, 7.804], [4.01, 6.583, 4.266], [4.792, 1.03, 3.168], [0.489, 8.27, 9.523], [6.0, 2.314, 5.606], [4.349, 5.506, 9.561], [9.823, 6.325, 1.125], [2.12, 10.554, 1.699]], "Y": [[5.862, 8.935, 6.124], [5.087, 4.045, 3.318], [6.658, 6.164, 0.549]]}}, "run_times": ["a learned potential's quench at 7 K/ps in LAMMPS, 4 melts to a run, 4 runs (397 to 399 atoms): 4,407 to 4,585 s each on 4 vCPUs (AMD EPYC).", "a learned potential's quench of 6 small cells in LAMMPS (81 atoms): 234 s on 4 vCPUs (AMD EPYC).", "r²SCAN relaxation, 6 runs (78 to 81 atoms): 48 to 103 s each on 16 vCPUs (AMD EPYC).", "r²SCAN single point, 6 runs (78 to 81 atoms): 11 to 14 s each on 16 vCPUs (AMD EPYC).", "HSE06 single point, 6 runs (78 to 81 atoms): 20 to 31 s each on 16 vCPUs (AMD EPYC, Intel Xeon)."]}